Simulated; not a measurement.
{"property": "nucleation of a metal on a surface: a small cluster, flat against heaped", "metal": "Fe", "atoms": 3, "substrate": "α-cristobalite SiO₂(101) with 2.4 OSiMe₃ and 2.4 OH per nm²", "series": ["Fe clusters on α-cristobalite SiO₂(101) with 2.4 OSiMe₃ and 2.4 OH per nm², by the number of atoms", "Clusters of 3 atoms on α-cristobalite SiO₂(101) with 2.4 OSiMe₃ and 2.4 OH per nm², by the metal", "Clusters of 3 Fe atoms, by the substrate"], "slab": "The slab was cut from the bulk crystal, with two sheets of tetrahedra. Its lowest layers are held at the bulk's places, and their cut bonds are capped with H. Its top was annealed with the learned potential PET-MAD-S 1.6, and r²SCAN+rVV10 then chose among several forms. SiMe₃ took the place of H in half of the silanols. Its cell has 160 atoms. The groups are crowded, and this is one of several ways to place them.", "method": "Plane-wave PAW DFT, with a dipole correction, a 2×2 k-mesh and 0.03 eV of Gaussian smearing, from which the energies are extrapolated to none. r²SCAN+rVV10 (cutoff 570 eV) chose the structures. PBEsol (510 eV) and rev-vdW-DF2 (510 eV) relaxed those again wherever they give a value, with no wider search. All are on r²SCAN+rVV10's lattice. In the DFT code each final energy had a search for lower electronic states with collinear spins, which doesn't try every magnetic order. There is no spin–orbit, zero-point or thermal term, and no vibrations were calculated. The free atom is in each method's lowest state, which needn't be the real atom's.", "search": "The learned potentials PET-MAD-S v1.6.0 and PET-OMat-S v1.0.0 (with D3) and a third one relaxed 474 random, grown and altered starts, some of them as deep as the lone adatom, and any that split or came within 4.3 Å of its periodic image was dropped. r²SCAN+rVV10 at 450 eV on a 1×1 k-mesh shifted off Γ began to relax 37 of their low structures, and went on with 10, of which 5 had the full settings. A potential also chose some of the relaxations' steps, but every structure here ends on DFT's own forces (at most 0.06 eV/Å, or 0.08 in the other relaxed methods).", "definitions": "A cluster is heaped if an atom sits on top of others, or stands over 1.2 Å above one and clearly further from the slab, so an upright one counts. Any other is called flat, and can be tilted, puckered or even three-dimensional. Either may be a saddle. One under which a bond of the slab has parted counts apart, as reacted. Reactions, alloying and defects weren't searched for. But for their difference, the energies are of the lower of flat and heaped, and a positive binding is a gain.", "known_errors": "This method missed our own marks against measurements. In r²SCAN+rVV10, dimers' binding on metals had a median error of 47% (0.09 eV; always guessing the measured median gives 34%), too strong in 6 of 14, with the right sign in 10 of 11 changes over 0.1 eV. Lone atoms' binding, nearly all on metals, had a median error of 26% (0.53 eV; always guessing the measured median gives 15%), too strong in 21 of 26, with the right sign in 48 of 62 changes over 0.1 eV. Whether the flat cluster of six is the lower gave the observed wetting in 50 of 59 pairs, and wrongly said 'wets' in 9 and 'does not wet' in 0, while guessing that metals alone are wetted gets 50. No nitride, silica or passivated face was among these. A search of twice the effort from another seed, on 25 random pairs of this sort, ended over 0.1 eV lower for 8 of 129 structures and as much higher for 1 (by at most 1.2 eV, or 11% of that one's binding against free atoms). It found 6 forms that the first hadn't, and missed 3. With a denser mesh (and a metal one layer thicker) or a wider sheet, the binding per atom of 12 clusters of four against free atoms moved by at most 0.09 eV (2%). Heaped less flat moved by at most 0.11 eV (10% of its mean size), but for one case whose new search missed the lowest heap, by 2.0 eV.", "doubts": ["Some of these results are doubtful; see the notes after them."], "energies_eV": {"heaped less flat, for the whole cluster (positive if flat is lower)": {"r²SCAN+rVV10": -0.24, "PBEsol": 0.41, "rev-vdW-DF2": 0.15}, "binding per atom, against lone adatoms": {"r²SCAN+rVV10": 1.15, "PBEsol": 1.88, "rev-vdW-DF2": 1.52}, "binding of the last atom, against a lone adatom": {"r²SCAN+rVV10": 2.08, "PBEsol": 3.0, "rev-vdW-DF2": 2.29}, "energy per atom over the bulk metal": {"r²SCAN+rVV10": 3.0, "PBEsol": 3.12, "rev-vdW-DF2": 2.94}, "binding per atom, against free atoms": {"r²SCAN+rVV10": 1.89, "PBEsol": 2.54, "rev-vdW-DF2": 2.09}}, "agreement_on_the_sign": {"heaped less flat, for the whole cluster (positive if flat is lower)": "the methods disagree", "binding per atom, against lone adatoms": "all 3 methods agree"}, "reacted_over_the_lowest_intact_in_r²SCAN+rVV10_eV": -2.41, "structures_in_r²SCAN+rVV10": {"surface_cell_ang": [[12.86, 0.0], [-2.05, 12.69]], "flat": {"shape": "planar", "raised_atoms": 0, "distances_between_neighbours_ang": [2.22, 2.24, 2.27], "each_atom's_nearest_in_the_slab_ang": ["H 2.02, H 2.13, O 2.19, H 2.29", "H 2.01, H 2.13, H 2.20, C 2.48", "O 2.08"], "heights_over_the_clean_slab's_highest_atom_but_H_ang": [-1.76, -1.04, -1.82], "largest_move_of_a_slab_atom_but_H_ang": 1.39, "bader_charge_e": 0.44, "atoms'_Hirshfeld_moments_muB": [2.7, 2.7, 2.8], "moment_of_the_cell_muB": 8.0, "highest_filled_and_lowest_empty_level_on_the_mesh_from_the_vacuum_eV": [-2.1, -1.33], "binding_within_the_cluster_lifted_off_and_frozen_eV": 4.29, "binding_of_that_frozen_cluster_to_the_slab_eV": 1.13, "distance_to_its_periodic_image_ang": 10.6, "atoms_from_its_middle_ang": ["Fe 1.18 0.49 -0.22", "Fe -0.15 -1.20 0.50", "Fe -1.03 0.71 -0.28"], "nearest_slab_atoms_ang": ["H -0.90 -2.95 -0.16", "H 2.62 -0.59 0.70", "O -2.06 1.54 -1.88", "H -1.46 -2.52 1.54", "H 1.30 -1.43 -1.14", "O 2.09 2.27 -1.12", "H 1.31 1.84 1.62", "H 3.50 0.43 -0.52", "C -1.53 -3.25 0.71", "H -1.09 2.98 0.71", "C 3.58 -0.09 0.44", "H -2.37 2.46 -1.84", "O 2.11 -1.60 -1.80", "H -3.14 -1.18 -1.02", "H -2.86 2.84 0.64", "H 3.82 0.64 1.22", "C 1.82 2.82 1.69", "C -2.04 3.46 1.01", "H -1.14 -4.19 1.08", "Si -1.88 0.87 -3.39", "Si 2.56 3.40 0.08", "O -1.04 -0.48 -3.29", "H -3.76 -0.93 0.60", "Si 2.15 2.54 -2.73"]}, "heaped": {"shape": "planar", "raised_atoms": 1, "distances_between_neighbours_ang": [2.22, 2.25, 2.28], "each_atom's_nearest_in_the_slab_ang": ["H 2.12, H 2.32, H 2.34, C 2.42", "O 2.15, H 2.34, H 2.40", "H 2.91, H 3.00"], "heights_over_the_clean_slab's_highest_atom_but_H_ang": [-1.73, -2.06, -0.07], "largest_move_of_a_slab_atom_but_H_ang": 0.56, "bader_charge_e": 0.3, "atoms'_Hirshfeld_moments_muB": [3.0, 3.1, 3.7], "moment_of_the_cell_muB": 10.0, "highest_filled_and_lowest_empty_level_on_the_mesh_from_the_vacuum_eV": [-3.24, -2.07], "binding_within_the_cluster_lifted_off_and_frozen_eV": 4.3, "binding_of_that_frozen_cluster_to_the_slab_eV": 1.37, "distance_to_its_periodic_image_ang": 10.7, "atoms_from_its_middle_ang": ["Fe 0.21 -1.19 -0.45", "Fe 0.26 1.01 -0.77", "Fe -0.47 0.18 1.22"], "nearest_slab_atoms_ang": ["H 0.56 -3.03 0.52", "O -0.80 2.39 -2.04", "H 2.09 -0.36 -1.53", "H 1.28 -3.14 -1.13", "H 0.18 3.00 0.46", "C 0.55 -3.58 -0.44", "H -0.45 -3.56 -0.88", "H -1.26 3.18 -1.72", "H -1.82 -2.40 1.38", "O -0.05 0.60 -3.68", "O -1.12 -1.80 -3.04", "H 2.74 1.48 1.01", "C 0.70 3.97 0.37", "O 2.94 -0.60 -2.03", "Si -0.92 1.94 -3.63", "O 2.68 3.11 -1.50"]}, "reacted": {"shape": "planar", "distances_between_neighbours_ang": [2.26, 2.27, 2.41], "each_atom's_nearest_in_the_slab_ang": ["H 1.68, H 1.73, O 2.22, O 2.40", "H 1.71, O 1.95", "H 1.74, C 2.01, O 2.10"], "heights_over_the_clean_slab's_highest_atom_but_H_ang": [-2.16, -1.82, -2.03], "slab_bonds_parted": {"C–H": 1, "H–O": 1}, "largest_move_of_a_slab_atom_but_H_ang": 1.13, "bader_charge_e": 2.23, "atoms'_Hirshfeld_moments_muB": [3.1, 3.0, 3.3], "moment_of_the_cell_muB": 10.0, "highest_filled_and_lowest_empty_level_on_the_mesh_from_the_vacuum_eV": [-3.26, -2.27], "distance_to_its_periodic_image_ang": 10.7, "atoms_from_its_middle_ang": ["Fe -0.63 1.20 -0.16", "Fe -0.72 -1.04 0.18", "Fe 1.35 -0.17 -0.03"], "nearest_slab_atoms_ang": ["H 0.51 0.70 -1.29", "H -1.72 0.23 0.75", "O 0.56 -1.80 -1.08", "C 2.64 -0.09 1.51", "H -1.81 -2.85 -0.33", "H -1.84 -2.47 1.46", "O 0.47 3.06 -0.72", "O -2.55 1.96 -1.36", "H 2.32 -0.84 2.25", "H 0.33 2.04 2.07", "H 2.60 0.89 2.00", "C -2.25 -3.10 0.65", "H -3.23 2.34 -0.79", "O 4.22 -0.61 -0.85", "C 0.19 3.13 2.04", "H -0.88 3.33 2.00", "Si 4.29 -0.49 0.83", "H -2.95 3.03 0.96", "H -3.87 -0.61 -0.33", "Si 0.65 -1.89 -2.67", "H 3.13 2.53 0.35", "Si 1.11 3.89 0.61", "Si 0.79 3.30 -2.31", "H -1.92 -4.12 0.87"]}}, "lone_adatom": {"binding_against_the_free_atom_eV": {"r²SCAN+rVV10": 0.74, "PBEsol": 0.65, "rev-vdW-DF2": 0.57}, "in_r²SCAN+rVV10": {"each_atom's_nearest_in_the_slab_ang": ["O 2.13"], "heights_over_the_clean_slab's_highest_atom_but_H_ang": [-1.87], "largest_move_of_a_slab_atom_but_H_ang": 0.64, "bader_charge_e": 0.17, "atoms'_Hirshfeld_moments_muB": [3.8], "moment_of_the_cell_muB": 4.0, "highest_filled_and_lowest_empty_level_on_the_mesh_from_the_vacuum_eV": [-3.44, -1.77]}}, "free_atom's_unpaired_electrons": {"r²SCAN+rVV10": 4.0, "PBEsol": 4.0, "rev-vdW-DF2": 4.0, "HSE06+D3(BJ)": 4.0}, "bulk_metal_cohesive_energy_eV": {"r²SCAN+rVV10": 4.88, "PBEsol": 5.66, "rev-vdW-DF2": 5.03}, "clean_slab_in_r²SCAN+rVV10": {"band_edges_from_the_vacuum_on_a_2x2_mesh_through_Gamma_eV": [-6.86, -0.93]}, "other_runs": "Those of the lone adatom, the clean slab and the other references are in this pair's record of two atoms, and each smaller cluster's in its own.", "notes_on_the_results": {"doubts": ["Under the lone adatom, a slab atom over 4.5 Å away moved by 0.6 Å, so its energy may include a change of the surface itself.", "The lone adatom lies 1.9 Å below the slab's highest atom but H, and so in the surface or a hollow of it.", "Under the flat cluster of 2, a slab atom over 4.5 Å away moved by 0.8 Å, so its energy may include a change of the surface itself.", "An atom of the flat cluster of 2 lies 2.1 Å below the slab's highest atom but H, and so in the surface or a hollow of it.", "An atom of the heaped cluster of 2 lies 2.3 Å below the slab's highest atom but H, and so in the surface or a hollow of it.", "Under the flat cluster, a slab atom over 4.5 Å away moved by 1.3 Å, so its energy may include a change of the surface itself.", "An atom of the flat cluster lies 1.8 Å below the slab's highest atom but H, and so in the surface or a hollow of it.", "Under the heaped cluster, a slab atom over 4.5 Å away moved by 0.6 Å, so its energy may include a change of the surface itself.", "An atom of the heaped cluster lies 2.1 Å below the slab's highest atom but H, and so in the surface or a hollow of it.", "With 2 and 3 Fe a reacted structure lies lower in r²SCAN+rVV10, so the intact ones that the energies use are only metastable.", "The program questioned the state or energy of the lone adatom in HSE06+D3(BJ) (dispersion_reference_change)."]}, "run_times": ["relaxations with a learned potential, and not DFT, 4 runs (163 atoms): 1 to 25 s each on one shared H100.", "search for a cluster's structures on the learned potential PET-MAD-S v1.6.0 (163 atoms): 2,634 s on 8 vCPUs (AMD EPYC).", "search for a cluster's structures on the learned potential PET-OMat-S v1.0.0 (163 atoms): 1,786 s on 8 vCPUs (AMD EPYC).", "r²SCAN+rVV10 points of a first look at a cluster, in the DFT code, 8 runs (163 atoms): 15 to 19 s each on one H100.", "r²SCAN+rVV10 points of a first look at a cluster (first steps chosen on PET-MAD-S v1.6.0, corrected to them), in the DFT code, 16 runs (163 atoms): 22 to 57 s each on one H100.", "r²SCAN+rVV10 points of a first look at a cluster (first steps chosen on PET-OMat-S v1.0.0, corrected to them), in the DFT code, 13 runs (163 atoms): 25 to 37 s each on one H100.", "r²SCAN+rVV10 points that relax a cluster (first steps chosen on PET-MAD-S v1.6.0, corrected to them), in the DFT code, 6 runs (163 atoms): 49 to 99 s each on one H100.", "r²SCAN+rVV10 points that relax a cluster, in the DFT code, 4 runs (163 atoms): 17 to 31 s each on one H100.", "r²SCAN+rVV10 points that relax a cluster, with the search for lower states (first steps chosen on PET-MAD-S v1.6.0, corrected to them), in the DFT code, 3 runs (163 atoms): 59 to 73 s each on one H100.", "r²SCAN+rVV10 points that relax a cluster, with the search for lower states, in the DFT code, 2 runs (163 atoms): 57 s each on one H100.", "search for a cluster's structures at the lone adatom's depth, on the learned potential PET-MAD-S v1.6.0, 3 runs (163 atoms): 477 to 528 s each on 16 vCPUs (AMD EPYC).", "search for a cluster's structures at the lone adatom's depth, on the learned potential PET-OMat-S v1.0.0, 3 runs (163 atoms): 250 to 556 s each on 16 vCPUs (AMD EPYC, Intel Xeon).", "PBEsol points that relax a cluster, with the search for lower states (first steps chosen on PET-MAD-S v1.6.0, corrected to them), in the DFT code (163 atoms): 71 s on one H100.", "rev-vdW-DF2 points that relax a cluster, with the search for lower states (first steps chosen on PET-MAD-S v1.6.0, corrected to them), in the DFT code (163 atoms): 79 s on one H100.", "r²SCAN+rVV10 single points of a cluster lifted off its slab, with the search for lower states, in the DFT code, 2 runs (3 atoms): 18 s each on one H100.", "PBEsol points that relax a cluster, with the search for lower states, in the DFT code (163 atoms): 57 s on one H100.", "rev-vdW-DF2 points that relax a cluster, with the search for lower states, in the DFT code (163 atoms): 48 s on one H100."]}